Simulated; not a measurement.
{"property": "nucleation of a metal on a surface: a small cluster, flat against heaped", "metal": "Ag", "atoms": 2, "substrate": "monolayer MoSe₂", "series": ["Ag clusters on monolayer MoSe₂, by the number of atoms", "Clusters of 2 atoms on monolayer MoSe₂, by the metal", "Clusters of 2 Ag atoms, by the substrate"], "slab": "It's one free-standing layer. Its cell has 48 atoms.", "method": "Plane-wave PAW DFT, with a dipole correction, a 2×2 k-mesh and 0.03 eV of Gaussian smearing, from which the energies are extrapolated to none. r²SCAN+rVV10 (cutoff 450 eV) chose the structures. PBEsol (420 eV) and rev-vdW-DF2 (420 eV) relaxed those again wherever they give a value, with no wider search. Each of these has its own lattice constant. HSE06+D3(BJ) (420 eV) gives single points on r²SCAN+rVV10's structures. In the DFT code each final energy had a search for lower electronic states with collinear spins, which doesn't try every magnetic order. There is no spin–orbit, zero-point or thermal term, and no vibrations were calculated. The free atom is in each method's lowest state, which needn't be the real atom's.", "search": "The learned potentials PET-MAD-S v1.6.0 and PET-OMat-S v1.0.0 (with D3) and a third one relaxed 350 random, grown and altered starts, and any that split or came within 4.3 Å of its periodic image was dropped. r²SCAN+rVV10 at 450 eV on a 1×1 k-mesh shifted off Γ began to relax 11 of their low structures, and went on with 5, of which 3 had the full settings. A potential also chose some of the relaxations' steps, but every structure here ends on DFT's own forces (at most 0.06 eV/Å, or 0.08 in the other relaxed methods).", "definitions": "A cluster is heaped if an atom sits on top of others, or stands over 1.2 Å above one and clearly further from the slab, so an upright one counts. Any other is called flat, and can be tilted, puckered or even three-dimensional. Either may be a saddle. One under which a bond of the slab has parted counts apart, as reacted. Reactions, alloying and defects weren't searched for. But for their difference, the energies are of the lower of flat and heaped, and a positive binding is a gain.", "known_errors": "This method missed our own marks against measurements. In r²SCAN+rVV10, dimers' binding on metals had a median error of 47% (0.09 eV; always guessing the measured median gives 34%), too strong in 6 of 14, with the right sign in 10 of 11 changes over 0.1 eV. Lone atoms' binding, nearly all on metals, had a median error of 26% (0.53 eV; always guessing the measured median gives 15%), too strong in 21 of 26, with the right sign in 48 of 62 changes over 0.1 eV. Whether the flat cluster of six is the lower gave the observed wetting in 50 of 59 pairs, and wrongly said 'wets' in 9 and 'does not wet' in 0, while guessing that metals alone are wetted gets 50. No nitride, silica or passivated face was among these. A search of twice the effort from another seed, on 25 random pairs of this sort, ended over 0.1 eV lower for 8 of 129 structures and as much higher for 1 (by at most 1.2 eV, or 11% of that one's binding against free atoms). It found 6 forms that the first hadn't, and missed 3. With a denser mesh (and a metal one layer thicker) or a wider sheet, the binding per atom of 12 clusters of four against free atoms moved by at most 0.09 eV (2%). Heaped less flat moved by at most 0.11 eV (10% of its mean size), but for one case whose new search missed the lowest heap, by 2.0 eV.", "energies_eV": {"heaped less flat, for the whole cluster (positive if flat is lower)": {"r²SCAN+rVV10": 0.12, "PBEsol": 0.08, "rev-vdW-DF2": 0.03, "HSE06+D3(BJ)": 0.14}, "binding per atom, against lone adatoms": {"r²SCAN+rVV10": 0.53, "PBEsol": 0.54, "rev-vdW-DF2": 0.53, "HSE06+D3(BJ)": 0.49}, "binding of the last atom, against a lone adatom": {"r²SCAN+rVV10": 1.05, "PBEsol": 1.09, "rev-vdW-DF2": 1.06, "HSE06+D3(BJ)": 0.98}, "energy per atom over the bulk metal": {"r²SCAN+rVV10": 1.8, "PBEsol": 1.73, "rev-vdW-DF2": 1.54}, "binding per atom, against free atoms": {"r²SCAN+rVV10": 1.37, "PBEsol": 1.36, "rev-vdW-DF2": 1.23, "HSE06+D3(BJ)": 1.36}}, "agreement_on_the_sign": {"heaped less flat, for the whole cluster (positive if flat is lower)": "too close to tell, as a value is within 0.05 eV of zero", "binding per atom, against lone adatoms": "all 4 methods agree"}, "structures_in_r²SCAN+rVV10": {"surface_cell_ang": [[13.22, 0.0], [6.61, 11.44]], "flat": {"shape": "a line", "raised_atoms": 0, "distances_between_neighbours_ang": [2.59], "each_atom's_nearest_in_the_slab_ang": ["Se 2.80, Se 3.12, Se 3.12", "Se 2.78"], "heights_over_the_clean_slab's_highest_atom_but_H_ang": [2.31, 2.35], "largest_move_of_a_slab_atom_but_H_ang": 0.03, "bader_charge_e": 0.2, "atoms'_Hirshfeld_moments_muB": [0.0, 0.0], "moment_of_the_cell_muB": 0.0, "highest_filled_and_lowest_empty_level_on_the_mesh_from_the_vacuum_eV": [-4.75, -3.86], "binding_within_the_cluster_lifted_off_and_frozen_eV": 1.76, "binding_of_that_frozen_cluster_to_the_slab_eV": 0.97, "distance_to_its_periodic_image_ang": 11.0, "atoms_from_its_middle_ang": ["Ag -1.12 -0.65 -0.02", "Ag 1.12 0.65 0.02"], "nearest_slab_atoms_ang": ["Se 2.43 1.40 -2.31", "Se -2.52 -1.45 -2.31", "Se 0.80 -1.48 -2.34", "Se -0.88 1.43 -2.34"]}, "heaped": {"shape": "a line", "raised_atoms": 1, "distances_between_neighbours_ang": [2.54], "each_atom's_nearest_in_the_slab_ang": ["Se 4.22", "Se 2.63"], "heights_over_the_clean_slab's_highest_atom_but_H_ang": [3.86, 2.26], "largest_move_of_a_slab_atom_but_H_ang": 0.01, "bader_charge_e": 0.05, "atoms'_Hirshfeld_moments_muB": [0.0, 0.0], "moment_of_the_cell_muB": 0.0, "highest_filled_and_lowest_empty_level_on_the_mesh_from_the_vacuum_eV": [-4.99, -3.93], "binding_within_the_cluster_lifted_off_and_frozen_eV": 1.78, "binding_of_that_frozen_cluster_to_the_slab_eV": 0.84, "distance_to_its_periodic_image_ang": 11.7, "atoms_from_its_middle_ang": ["Ag -0.86 0.49 0.80", "Ag 0.86 -0.49 -0.80"], "nearest_slab_atoms_ang": ["Se 2.00 -1.15 -3.07", "Se 0.35 1.72 -3.06", "Se -1.31 -1.16 -3.06"]}}, "states_in_HSE06+D3(BJ)": {"flat": {"moment_of_the_cell_muB": 0.0, "highest_filled_and_lowest_empty_level_on_the_mesh_from_the_vacuum_eV": [-4.76, -3.62]}, "heaped": {"moment_of_the_cell_muB": 0.0, "highest_filled_and_lowest_empty_level_on_the_mesh_from_the_vacuum_eV": [-5.03, -3.73]}, "clean slab": {"band_edges_from_the_vacuum_on_a_3x3_mesh_through_Gamma_eV": [-5.72, -3.81]}, "D3's_part_of_heaped_less_flat_which_can_jump_with_coordination_eV": 0.22}, "lone_adatom": {"binding_against_the_free_atom_eV": {"r²SCAN+rVV10": 0.84, "PBEsol": 0.82, "rev-vdW-DF2": 0.7, "HSE06+D3(BJ)": 0.87}, "in_r²SCAN+rVV10": {"each_atom's_nearest_in_the_slab_ang": ["Se 2.81, Se 2.81, Se 2.82"], "heights_over_the_clean_slab's_highest_atom_but_H_ang": [2.08], "largest_move_of_a_slab_atom_but_H_ang": 0.02, "bader_charge_e": 0.2, "atoms'_Hirshfeld_moments_muB": [0.4], "moment_of_the_cell_muB": 1.0, "highest_filled_and_lowest_empty_level_on_the_mesh_from_the_vacuum_eV": [-4.29, -3.9]}}, "free_atom's_unpaired_electrons": {"r²SCAN+rVV10": 1.0, "PBEsol": 1.0, "rev-vdW-DF2": 1.0, "HSE06+D3(BJ)": 1.0}, "bulk_metal_cohesive_energy_eV": {"r²SCAN+rVV10": 3.17, "PBEsol": 3.09, "rev-vdW-DF2": 2.77}, "clean_slab_in_r²SCAN+rVV10": {"band_edges_from_the_vacuum_on_a_3x3_mesh_through_Gamma_eV": [-5.58, -4.01]}, "run_times": ["relaxations with a learned potential, and not DFT, 6 runs (49 to 50 atoms): 1 to 7 s each on one shared H100.", "search for a cluster's structures on the learned potential PET-MAD-S v1.6.0, 2 runs (49 to 50 atoms): 44 to 94 s each on 8 vCPUs (Intel Xeon).", "search for a cluster's structures on the learned potential PET-OMat-S v1.0.0, 2 runs (49 to 50 atoms): 59 to 70 s each on 8 vCPUs (AMD EPYC, Intel Xeon).", "r²SCAN+rVV10 points of a first look at a cluster, in the DFT code, 6 runs (49 to 50 atoms): 92 to 170 s each on 8 vCPUs (AMD EPYC, AMD EPYC 9755, Intel Xeon).", "r²SCAN+rVV10 points of a first look at a cluster (first steps chosen on PET-MAD-S v1.6.0, corrected to them), in the DFT code, 6 runs (49 to 50 atoms): 100 to 220 s each on 8 vCPUs (AMD EPYC, AMD EPYC 9755, Intel Xeon).", "r²SCAN+rVV10 points of a first look at a cluster (first steps chosen on PET-OMat-S v1.0.0, corrected to them), in the DFT code, 4 runs (49 to 50 atoms): 91 to 303 s each on 8 vCPUs (AMD EPYC, Intel Xeon).", "r²SCAN+rVV10 points that relax a cluster, in the DFT code, 2 runs (49 to 50 atoms): 22 to 427 s each on 8 vCPUs (AMD EPYC, Intel Xeon).", "r²SCAN+rVV10 points that relax a cluster (first steps chosen on PET-MAD-S v1.6.0, corrected to them), in the DFT code, 3 runs (49 to 50 atoms): 34 to 88 s each on 8 vCPUs (AMD EPYC, Intel Xeon).", "r²SCAN+rVV10 points that relax a cluster, with the search for lower states, in the DFT code, 4 runs (49 to 50 atoms): 335 to 631 s each on 16 vCPUs (AMD EPYC, AMD EPYC 9755, Intel Xeon).", "PBEsol points that relax a cluster, with the search for lower states, in the DFT code, 2 runs (50 atoms): 95 to 641 s each on 16 vCPUs (AMD EPYC, Intel Xeon).", "rev-vdW-DF2 points that relax a cluster, with the search for lower states, in the DFT code, 2 runs (50 atoms): 89 to 177 s each on 16 vCPUs (AMD EPYC).", "HSE06+D3(BJ) single point of a cluster on its slab, with the search for lower states, in the DFT code, 2 runs (50 atoms): 833 to 884 s each on 32 vCPUs (AMD EPYC).", "r²SCAN+rVV10 single points of a cluster lifted off its slab, with the search for lower states, in the DFT code, 2 runs (2 atoms): 22 to 29 s each on 8 vCPUs (AMD EPYC).", "r²SCAN+rVV10 scan of a sheet's lattice constant in the DFT code (3 atoms): 17 s on 8 vCPUs (AMD EPYC).", "r²SCAN+rVV10 relaxation of a clean slab (48 atoms): 261 s on 16 vCPUs (AMD EPYC).", "test of whether clusters break a slab's bonds, on the learned potential PET-MAD-S v1.6.0 (52 atoms): 53 s on 4 vCPUs (Intel Xeon).", "test of whether clusters break a slab's bonds, on the learned potential PET-OMat-S v1.0.0 (52 atoms): 43 s on 4 vCPUs (Intel Xeon).", "drawing of a cluster's random starts, 14 runs (49 to 54 atoms): 2 to 4 s each on 4 vCPUs (AMD EPYC, Intel Xeon).", "r²SCAN+rVV10 points that relax a cluster, with the search for lower states (first steps chosen on PET-OMat-S v1.0.0, corrected to them), in the DFT code (49 atoms): 945 s on 16 vCPUs (Intel Xeon).", "PBEsol scan of a sheet's lattice constant in the DFT code (3 atoms): 14 s on 8 vCPUs (AMD EPYC).", "PBEsol relaxation of a clean slab, 2 runs (48 atoms): 10 to 59 s each on 16 vCPUs (AMD EPYC).", "PBEsol points that relax a cluster, with the search for lower states (first steps chosen on PET-OMat-S v1.0.0, corrected to them), in the DFT code (49 atoms): 117 s on 16 vCPUs (AMD EPYC).", "rev-vdW-DF2 scan of a sheet's lattice constant in the DFT code (3 atoms): 22 s on 8 vCPUs (AMD EPYC).", "rev-vdW-DF2 relaxation of a clean slab, 2 runs (48 atoms): 15 to 73 s each on 16 vCPUs (AMD EPYC).", "rev-vdW-DF2 points that relax a cluster, with the search for lower states (first steps chosen on PET-OMat-S v1.0.0, corrected to them), in the DFT code (49 atoms): 301 s on 16 vCPUs (Intel Xeon).", "HSE06+D3(BJ) single point of a cluster on its slab, with the search for lower states, in the DFT code (49 atoms): 56 s on one H100.", "r²SCAN+rVV10 single point of a clean slab, with the search for lower states, in the DFT code (48 atoms): 196 s on 16 vCPUs (AMD EPYC).", "r²SCAN+rVV10 states of a free atom in the DFT code (1 atoms): 28 s on 8 vCPUs (AMD EPYC).", "r²SCAN+rVV10 relaxation of a bulk metal in the DFT code (1 atoms): 8 s on 8 vCPUs (AMD EPYC).", "r²SCAN+rVV10 single point of a clean slab, for its band edges, in the DFT code (48 atoms): 8 s on one H100.", "PBEsol single point of a clean slab, with the search for lower states, in the DFT code (48 atoms): 48 s on 16 vCPUs (AMD EPYC).", "PBEsol states of a free atom in the DFT code (1 atoms): 9 s on 8 vCPUs (AMD EPYC).", "PBEsol relaxation of a bulk metal in the DFT code (1 atoms): 8 s on 8 vCPUs (AMD EPYC).", "rev-vdW-DF2 single point of a clean slab, with the search for lower states, in the DFT code (48 atoms): 58 s on 16 vCPUs (AMD EPYC).", "rev-vdW-DF2 states of a free atom in the DFT code (1 atoms): 23 s on 8 vCPUs (AMD EPYC).", "rev-vdW-DF2 relaxation of a bulk metal in the DFT code (1 atoms): 6 s on 8 vCPUs (AMD EPYC).", "HSE06+D3(BJ) single point of a clean slab, with the search for lower states, in the DFT code (48 atoms): 37 s on one H200.", "HSE06+D3(BJ) states of a free atom in the DFT code (1 atoms): 20 s on 8 vCPUs (AMD EPYC).", "HSE06+D3(BJ) single point of a clean slab, for its band edges, in the DFT code (48 atoms): 8 s on one H200."]}